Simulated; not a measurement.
{"material": "Fm-3m Cu(110) on I-4 InPS₄(100)", "family": "metals on semiconductors and insulators", "design": {"substrate": "InPS4", "film": "Cu", "fit": 1}, "method": "One abrupt interface between two stoichiometric slabs in vacuum, at 0 K, with the film strained to the substrate. Indices are on the axes of each space group's standard setting. Each crystal was relaxed beforehand in r²SCAN+rVV10 in VASP. The learned potential PET-MAD ranked its faces and endings, and with D3 chose the arrangement, and but for magnetic metals and some other magnets set the film's thinning and inner displacements and each slab's far face, which DFT holds as they are. r²SCAN+rVV10 in our DFT code (PAW, 480 eV, dipole correction) relaxed up to 6 Å on each side of the interface, and the same atoms of each slab alone, for up to three pairs of endings. The values are those of the pair with the highest work of separation less the cost of its two cuts, which is the potential's less what the bare slabs gain in DFT. Band edges are those of the unstrained bulk crystals in HSE06, plus any spin–orbit shift from r²SCAN in VASP, lined up by the atoms' potentials in each slab's middle, and followed to the interface along any field there.", "check_against_measurements": {"summary": "The barriers were compared with published measurements on 249 pairs, whatever face was measured and with a pair's two barriers related by its measured gap, and were 0.45 eV off for electrons and 0.53 for holes (root mean square), with the largest misses on wide gaps. Their differences between two substrates under one metal beat predicting none, though for electrons only narrowly without the gaps of over 5 eV, but those between two metals on one substrate didn't: they were 0.44 eV off against 0.38, though 70% of those measured at 0.2 eV or more had the right sign. The works were compared with those of 62 pairs, mostly from liquid drops on ceramics or glass and then raised by 28% (the median by which the solid metals' calculated surface energies exceed their liquids' measured surface tensions), and were 0.76 J/m² too high on average, most of all on nitrides, SiC and diamond, and their differences were worse than predicting none (1.04 against 0.54 J/m²). The dipole is unchecked. Where two metals' barriers were calculated to differ by 0.65 eV or more, the measured difference was typically a third of that, so a ranking of metals is the calculation's, and may not hold in real contacts. The 25 electron barriers that were calculated at 0.6 eV or less, with 1.5 eV or more for holes, were 0.5 eV too low on average. About a fifth of the library was added after this comparison: most of its magnets, ordered alloys and semimetals, every crystal of over 24 atoms, and those with Pr, Nd or a noble gas. Eleven electron barriers with those metals, seven of them Cr's, were then 0.77 eV off, or 0.43 without Cr on BN, which was 2.2 eV too low. Three more were stopped unfinished.", "properties": {"electron barrier": {"bar": "missed, with an error in a change of substrate of 0.63 eV, against a bar of 0.40 and 1.31 for predicting no change", "least_change_taken_as_resolved": "0.65 eV"}, "hole barrier": {"bar": "missed, with an error in a change of substrate of 0.80 eV, against a bar of 0.40 and 1.71 for predicting no change", "least_change_taken_as_resolved": "0.8 eV"}}, "failed": {"a barrier's change between two metals on one substrate": "an error of 0.44 eV, against a bar of 0.40 and 0.38 for predicting no change", "work of separation": "an error in a change of 1.04 J/m², against a bar of 0.45 and 0.54 for predicting no change"}}, "known_limit": "Against measurements of liquid metals on crystals with a gap, this method's works of separation did worse than predicting no change. They are those of ideal, clean faces, and can be many times the measured ones, above all on diamond, SiC and nitrides. Our DFT code often warns that a k-mesh, which is shifted off Γ, lacks the crystal's symmetry. For 107 bulk crystals with that warning, the HSE06 gaps were within 0.1 eV of VASP's. Its effect on the slabs is untested.", "warnings": ["Nothing tests how far the two crystals would react in time, or whether this interface could be grown. Other faces, endings or oxygen contents can give very different values."], "caution": "Some of these results are doubtful; see the notes after them.", "substrate": {"formula": "InPS4", "space_group": "I-4", "lattice_lengths_A": [5.637, 5.637, 9.058], "face": "(100)", "cells_in_the_ending": 1, "outer_planes_before_relaxing": "S₂, InP at 1.3 Å, S₂ at 2.6 Å, S₂ at 2.9 Å (the cut goes through a plane of S₃, and leaves it partly filled, with S₂)", "on_the_relaxed_bare_face": "each element's outermost atom lies at a depth of 0.0 Å for S, 1.2 Å for P and 2.0 Å for In", "hse06_gap_eV": 3.47, "r2scan_rvv10_gap_without_spin_orbit_coupling_eV": 2.81, "spin_orbit_coupling_included": true, "bare_ionisation_energy_eV": 7.36, "bare_electron_affinity_eV": 3.89}, "film": {"formula": "Cu", "space_group": "Fm-3m", "lattice_lengths_A": [3.569, 3.569, 3.569], "face": "(110)", "cells_in_the_ending": 1, "outer_planes_before_relaxing": "Cu, Cu at 1.3 Å, Cu at 2.5 Å", "note": "The lattice lengths are the unstrained crystal's, and the bare levels the strained film's.", "bare_work_function_eV": 4.52}, "fit": "11 cells of Cu(110) on 2 of InPS₄(100), with [2-21] along [011], in 102.1 Å² and 194 atoms; the film is strained by +3.4% and −0.4% in the plane and −1.1% along its normal", "values": {"electron_barrier_eV": 1.65, "hole_barrier_eV": 1.81, "work_of_separation_J_per_m2": 1.28, "shortest_distance_across_A": 2.19, "interface_dipole_eV": -1.03}, "standard_errors": {}, "definitions": {"electron_barrier_eV": "The substrate's conduction edge less the Fermi level.", "hole_barrier_eV": "The Fermi level less the substrate's valence edge.", "work_of_separation_J_per_m2": "The energy to part the interface into two relaxed slabs, with the film still strained.", "shortest_distance_across_A": "The shortest distance between an atom of the substrate and one of the film.", "interface_dipole_eV": "How far joining raises the film's levels against the substrate's, from where a common vacuum level puts them."}, "search": ["the learned potential PET-MAD, with D3's dispersion, relaxed 32 placings, and has a work of separation of 1.36 J/m² for this one", "InPS₄ ends, before relaxing and in one cell of its face, in S₂, InP at 1.3 Å, S₂ at 2.6 Å, S₂ at 2.9 Å (the cut goes through a plane of S₃, and leaves it partly filled, with S₂)"], "other_endings": [], "bonding": "shortest distance across 2.19 Å (Cu–S, the film's atom first); contacts within 1.17 times their covalent radii and 0.7 Å of both atoms' shortest: Cu–S 11.8 per nm² at 2.19–2.72 Å, Cu–In 4.9 per nm² at 2.53–2.98 Å", "structure": {"cell_A": [[5.637, 9.058, 0.0], [-5.637, 9.058, 0.0], [0.0, 0.0, 44.8]], "symbols": "S S In P S S S S In P S S S S In P S S S S In P S S S S In P S S S S In P S S S S In P S S S S In P S S S S In P S S S S In P S S S S In P S S S S In P S S S S In P S S S S In P S S Cu Cu Cu Cu Cu Cu Cu Cu Cu Cu Cu Cu Cu Cu Cu Cu Cu Cu Cu Cu Cu Cu Cu Cu Cu Cu Cu Cu Cu Cu Cu Cu Cu Cu Cu Cu Cu Cu Cu Cu Cu Cu Cu Cu Cu Cu Cu Cu Cu Cu Cu Cu Cu Cu Cu Cu Cu Cu Cu Cu Cu Cu Cu Cu Cu Cu Cu Cu Cu Cu Cu Cu Cu Cu Cu Cu Cu Cu Cu Cu Cu Cu Cu Cu Cu Cu Cu Cu Cu Cu Cu Cu Cu Cu Cu Cu Cu Cu Cu Cu Cu Cu Cu Cu Cu Cu Cu Cu Cu Cu", "substrate_atoms": 84, "positions_from_the_learned_potential_A": [[3.79, 7.94, 6.59], [1.34, 5.67, 6.75], [-0.46, 17.26, 8.6], [2.59, 6.72, 7.75], [-1.56, 14.78, 8.91], [1.82, 7.91, 9.3], [1.07, 3.35, 9.41], [-1.4, 10.26, 9.67], [2.82, 4.53, 10.75], [-0.01, 2.24, 10.75], [-4.31, 10.2, 11.82], [-1.09, 12.4, 12.1], [3.91, 7.87, 12.23], [1.47, 5.71, 12.48], [0.0, 0.0, 13.57], [2.82, 6.79, 13.57], [-1.47, 14.77, 14.66], [1.73, 7.87, 14.92], [1.09, 3.34, 15.04], [-1.35, 10.24, 15.3], [2.82, 4.53, 16.39], [0.0, 2.26, 16.39], [-4.29, 10.24, 17.48], [-1.09, 12.4, 17.74], [3.91, 7.87, 17.86], [1.47, 5.71, 18.12], [0.0, 0.0, 19.21], [2.82, 6.79, 19.21], [-1.47, 14.77, 20.3], [1.73, 7.88, 20.56], [1.13, 3.42, 20.65], [-1.39, 10.03, 21.08], [2.78, 4.62, 22.04], [0.11, 2.3, 21.99], [-4.33, 10.27, 23.21], [-1.22, 12.4, 23.41], [4.06, 8.14, 23.36], [1.52, 5.92, 23.77], [-0.58, 1.01, 24.93], [3.06, 6.96, 24.61], [-1.31, 14.69, 25.61], [2.17, 8.32, 26.09], [-1.84, 7.94, 6.59], [1.34, 14.73, 6.75], [-0.46, 8.21, 8.6], [-3.05, 6.72, 7.75], [-1.56, 5.72, 8.91], [-3.82, 7.91, 9.3], [1.07, 12.41, 9.41], [4.23, 10.26, 9.67], [-2.82, 4.53, 10.75], [-0.01, 11.3, 10.75], [1.33, 10.2, 11.82], [-1.09, 3.34, 12.1], [-1.73, 7.87, 12.23], [1.47, 14.77, 12.48], [0.0, 9.06, 13.57], [-2.82, 6.79, 13.57], [-1.47, 5.71, 14.66], [-3.91, 7.87, 14.92], [1.09, 12.4, 15.04], [4.29, 10.24, 15.3], [2.82, 13.59, 16.39], [0.0, 11.32, 16.39], [1.35, 10.24, 17.48], [-1.09, 3.34, 17.74], [-1.73, 7.87, 17.86], [1.47, 14.77, 18.12], [0.0, 9.06, 19.21], [-2.82, 6.79, 19.21], [-1.47, 5.71, 20.3], [-3.92, 7.88, 20.55], [1.08, 12.03, 20.82], [4.34, 10.33, 20.92], [2.82, 13.43, 21.88], [-0.11, 11.13, 22.23], [0.9, 10.12, 23.68], [-1.03, 3.41, 23.34], [-1.37, 7.58, 24.03], [1.39, 14.8, 23.34], [-1.15, 9.89, 25.41], [-2.98, 6.58, 24.67], [-2.36, 4.88, 25.99], [-4.33, 7.77, 25.71], [1.32, 3.75, 38.21], [-0.22, 5.4, 37.11], [1.32, 3.76, 35.81], [-0.22, 5.4, 34.6], [1.32, 3.75, 33.37], [-0.21, 5.4, 32.13], [1.32, 3.74, 30.89], [-0.21, 5.39, 29.68], [1.28, 3.73, 28.36], [-0.33, 5.34, 27.2], [-4.83, 10.34, 38.21], [-0.73, 2.93, 37.11], [-4.83, 10.34, 35.81], [-0.73, 2.93, 34.6], [-4.83, 10.34, 33.37], [-0.72, 2.93, 32.12], [-4.82, 10.34, 30.89], [-0.73, 2.93, 29.64], [-4.83, 10.34, 28.38], [-0.74, 2.82, 27.16], [-1.25, 9.51, 38.21], [-2.78, 11.16, 37.11], [-1.24, 9.52, 35.81], [-2.78, 11.16, 34.6], [-1.24, 9.52, 33.37], [-2.78, 11.16, 32.11], [-1.24, 9.53, 30.9], [-2.77, 11.16, 29.62], [-1.17, 9.54, 28.38], [-2.75, 11.19, 27.2], [0.29, 16.93, 38.21], [4.39, 9.52, 37.11], [0.29, 16.93, 35.81], [4.39, 9.52, 34.6], [0.29, 16.93, 33.37], [4.4, 9.52, 32.14], [0.3, 16.93, 30.94], [4.41, 9.5, 29.7], [0.3, 16.95, 28.49], [4.3, 9.53, 27.29], [-1.76, 7.04, 38.21], [-3.29, 8.69, 37.11], [-1.76, 7.05, 35.81], [-3.29, 8.69, 34.6], [-1.76, 7.05, 33.37], [-3.29, 8.7, 32.13], [-1.76, 7.04, 30.94], [-3.27, 8.71, 29.67], [-1.71, 7.09, 28.49], [-3.15, 8.81, 27.25], [-0.22, 14.46, 38.21], [3.88, 7.05, 37.11], [-0.22, 14.46, 35.81], [3.88, 7.05, 34.6], [-0.22, 14.46, 33.37], [3.88, 7.05, 32.16], [-0.23, 14.45, 30.93], [3.88, 7.03, 29.72], [-0.23, 14.46, 28.46], [3.88, 7.07, 27.33], [-2.27, 4.57, 38.21], [-3.81, 6.22, 37.11], [-2.27, 4.58, 35.81], [-3.81, 6.22, 34.6], [-2.27, 4.58, 33.37], [-3.81, 6.22, 32.17], [-2.26, 4.57, 30.92], [-3.8, 6.24, 29.74], [-2.27, 4.59, 28.49], [-3.8, 6.26, 27.35], [-0.73, 11.98, 38.21], [-2.27, 13.63, 37.11], [-0.73, 11.99, 35.81], [-2.27, 13.64, 34.6], [-0.73, 11.99, 33.37], [-2.27, 13.63, 32.12], [-0.74, 11.98, 30.88], [-2.29, 13.61, 29.65], [-0.67, 12.02, 28.34], [-2.35, 13.62, 27.23], [2.85, 11.16, 38.21], [1.32, 12.81, 37.11], [2.86, 11.17, 35.81], [1.32, 12.81, 34.6], [2.86, 11.16, 33.37], [1.31, 12.81, 32.12], [2.86, 11.17, 30.92], [1.3, 12.83, 29.66], [2.85, 11.19, 28.47], [1.42, 12.84, 27.19], [2.34, 8.69, 38.21], [0.81, 10.34, 37.11], [2.34, 8.7, 35.81], [0.81, 10.34, 34.6], [2.34, 8.69, 33.37], [0.8, 10.35, 32.14], [2.34, 8.7, 30.94], [0.81, 10.35, 29.69], [2.35, 8.67, 28.53], [0.87, 10.38, 27.26], [1.83, 6.22, 38.21], [0.29, 7.87, 37.11], [1.83, 6.23, 35.81], [0.29, 7.87, 34.6], [1.83, 6.22, 33.37], [0.29, 7.87, 32.14], [1.84, 6.22, 30.91], [0.29, 7.87, 29.7], [1.75, 6.16, 28.44], [0.28, 7.82, 27.21]], "relaxed_positions_A": [[3.79, 7.94, 6.59], [1.34, 5.67, 6.75], [-0.46, 17.26, 8.6], [2.59, 6.72, 7.75], [-1.56, 14.78, 8.91], [1.82, 7.91, 9.3], [1.07, 3.35, 9.41], [-1.4, 10.26, 9.67], [2.82, 4.53, 10.75], [-0.01, 2.24, 10.75], [-4.31, 10.2, 11.82], [-1.09, 12.4, 12.1], [3.91, 7.87, 12.23], [1.47, 5.71, 12.48], [0.0, 0.0, 13.57], [2.82, 6.79, 13.57], [-1.47, 14.77, 14.66], [1.73, 7.87, 14.92], [1.09, 3.34, 15.04], [-1.35, 10.24, 15.3], [2.82, 4.53, 16.39], [0.0, 2.26, 16.39], [-4.29, 10.24, 17.48], [-1.09, 12.4, 17.74], [3.91, 7.87, 17.86], [1.47, 5.71, 18.12], [0.0, 0.0, 19.21], [2.82, 6.79, 19.21], [-1.47, 14.77, 20.3], [1.72, 7.88, 20.56], [1.12, 3.39, 20.62], [-1.41, 10.08, 21.01], [2.78, 4.58, 22.02], [0.09, 2.28, 21.97], [-4.34, 10.24, 23.17], [-1.22, 12.38, 23.4], [4.04, 8.1, 23.32], [1.46, 5.89, 23.7], [-0.59, 0.92, 24.92], [2.99, 6.93, 24.56], [-1.37, 14.72, 25.6], [2.13, 8.29, 26.04], [-1.84, 7.94, 6.59], [1.34, 14.73, 6.75], [-0.46, 8.21, 8.6], [-3.05, 6.72, 7.75], [-1.56, 5.72, 8.91], [-3.82, 7.91, 9.3], [1.07, 12.41, 9.41], [4.23, 10.26, 9.67], [-2.82, 4.53, 10.75], [-0.01, 11.3, 10.75], [1.33, 10.2, 11.82], [-1.09, 3.34, 12.1], [-1.73, 7.87, 12.23], [1.47, 14.77, 12.48], [0.0, 9.06, 13.57], [-2.82, 6.79, 13.57], [-1.47, 5.71, 14.66], [-3.91, 7.87, 14.92], [1.09, 12.4, 15.04], [4.29, 10.24, 15.3], [2.82, 13.59, 16.39], [0.0, 11.32, 16.39], [1.35, 10.24, 17.48], [-1.09, 3.34, 17.74], [-1.73, 7.87, 17.86], [1.47, 14.77, 18.12], [0.0, 9.06, 19.21], [-2.82, 6.79, 19.21], [-1.47, 5.71, 20.3], [-3.92, 7.87, 20.56], [1.06, 12.07, 20.75], [4.31, 10.34, 20.88], [2.8, 13.4, 21.87], [-0.1, 11.14, 22.18], [0.95, 10.12, 23.58], [-1.05, 3.38, 23.34], [-1.43, 7.7, 23.84], [1.38, 14.78, 23.33], [-1.11, 9.85, 25.46], [-2.94, 6.62, 24.59], [-2.28, 4.99, 25.96], [-4.29, 7.75, 25.71], [1.32, 3.75, 38.25], [-0.21, 5.4, 37.15], [1.32, 3.75, 35.86], [-0.21, 5.4, 34.64], [1.32, 3.75, 33.42], [-0.21, 5.4, 32.17], [1.32, 3.74, 30.93], [-0.21, 5.39, 29.69], [1.28, 3.74, 28.37], [-0.33, 5.36, 27.2], [-4.83, 10.34, 38.25], [-0.73, 2.93, 37.15], [-4.83, 10.34, 35.86], [-0.73, 2.93, 34.64], [-4.83, 10.34, 33.42], [-0.72, 2.92, 32.17], [-4.82, 10.34, 30.92], [-0.72, 2.93, 29.67], [-4.82, 10.35, 28.4], [-0.76, 2.84, 27.2], [-1.24, 9.51, 38.25], [-2.78, 11.16, 37.15], [-1.24, 9.52, 35.86], [-2.78, 11.16, 34.64], [-1.24, 9.52, 33.42], [-2.78, 11.16, 32.16], [-1.24, 9.53, 30.93], [-2.77, 11.17, 29.65], [-1.18, 9.53, 28.39], [-2.75, 11.2, 27.24], [0.3, 16.92, 38.25], [4.4, 9.51, 37.15], [0.3, 16.93, 35.86], [4.4, 9.52, 34.64], [0.3, 16.93, 33.42], [4.4, 9.52, 32.18], [0.3, 16.93, 30.97], [4.41, 9.51, 29.72], [0.3, 16.94, 28.5], [4.33, 9.54, 27.31], [-1.75, 7.04, 38.25], [-3.29, 8.69, 37.15], [-1.75, 7.05, 35.86], [-3.29, 8.69, 34.64], [-1.75, 7.04, 33.42], [-3.29, 8.69, 32.17], [-1.75, 7.04, 30.96], [-3.27, 8.7, 29.7], [-1.71, 7.08, 28.49], [-3.18, 8.79, 27.27], [-0.22, 14.45, 38.25], [3.88, 7.04, 37.15], [-0.21, 14.46, 35.86], [3.89, 7.05, 34.64], [-0.21, 14.46, 33.42], [3.89, 7.05, 32.19], [-0.22, 14.46, 30.96], [3.88, 7.03, 29.74], [-0.22, 14.46, 28.47], [3.87, 7.08, 27.34], [-2.27, 4.57, 38.25], [-3.8, 6.22, 37.15], [-2.26, 4.58, 35.86], [-3.8, 6.22, 34.64], [-2.26, 4.57, 33.42], [-3.8, 6.22, 32.2], [-2.26, 4.57, 30.96], [-3.8, 6.24, 29.75], [-2.27, 4.57, 28.52], [-3.79, 6.23, 27.36], [-0.73, 11.98, 38.25], [-2.26, 13.63, 37.15], [-0.73, 11.99, 35.86], [-2.26, 13.63, 34.64], [-0.73, 11.99, 33.42], [-2.27, 13.63, 32.16], [-0.74, 11.98, 30.91], [-2.28, 13.62, 29.67], [-0.67, 12.01, 28.38], [-2.33, 13.61, 27.25], [2.86, 11.16, 38.25], [1.32, 12.81, 37.15], [2.86, 11.16, 35.86], [1.32, 12.81, 34.64], [2.86, 11.16, 33.42], [1.32, 12.8, 32.16], [2.86, 11.17, 30.95], [1.31, 12.83, 29.69], [2.85, 11.18, 28.49], [1.41, 12.82, 27.23], [2.35, 8.69, 38.25], [0.81, 10.34, 37.15], [2.35, 8.69, 35.86], [0.81, 10.34, 34.64], [2.35, 8.69, 33.42], [0.8, 10.35, 32.18], [2.34, 8.7, 30.97], [0.82, 10.34, 29.71], [2.36, 8.68, 28.53], [0.89, 10.37, 27.27], [1.83, 6.22, 38.25], [0.3, 7.87, 37.15], [1.84, 6.22, 35.86], [0.3, 7.87, 34.64], [1.84, 6.22, 33.42], [0.29, 7.87, 32.18], [1.83, 6.23, 30.94], [0.3, 7.87, 29.71], [1.75, 6.17, 28.45], [0.29, 7.83, 27.23]], "largest_force_eV_per_A": 0.02}, "notes_on_the_results": {"warnings": ["InPS₄'s bare levels, and so the dipole, are those of its partly filled plane, and may be far from a real surface's. So may the line-up, where the crystals hardly bond.", "The joined cell has rearranged, moving an atom of In in InPS₄ by 1.5 Å, and another search could end elsewhere."]}, "run_times": ["structure search with the learned potential PET-MAD and D3 (194 atoms): 419 s on 16 vCPUs (Intel Xeon).", "r²SCAN+rVV10 potentials and edges of a bulk crystal in our DFT code (6 atoms): 9 s on 16 vCPUs (AMD EPYC).", "HSE06 band edges of a bulk crystal in our DFT code (6 atoms): 31 s on 16 vCPUs (Intel Xeon).", "r²SCAN+rVV10 relaxation of a slab in our DFT code, 3 runs (84 to 194 atoms): 100 to 503 s each on 16 vCPUs (AMD EPYC, Intel Xeon).", "r²SCAN+rVV10 single point of a slab in our DFT code (194 atoms): 320 s on 60 vCPUs (Intel Xeon).", "r²SCAN+rVV10 single point of a slab in our DFT code, 2 runs (84 to 110 atoms): 100 to 483 s each on 16 vCPUs (Intel Xeon)."]}